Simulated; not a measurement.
{"material": "P4/mmm FeNi(101) on R-3m Cs₂O(0001)", "family": "metals on semiconductors and insulators", "design": {"substrate": "Cs2O", "film": "FeNi", "fit": 1}, "method": "One abrupt interface between two stoichiometric slabs in vacuum, at 0 K, with the film strained to the substrate. Indices are on the axes of each space group's standard setting. Each crystal was relaxed beforehand in r²SCAN+rVV10 in VASP. The learned potential PET-MAD ranked its faces and endings, and with D3 chose the arrangement, and but for magnetic metals and some other magnets set the film's thinning and inner displacements and each slab's far face, which DFT holds as they are. r²SCAN+rVV10 in our DFT code (PAW, 480 eV, dipole correction) relaxed up to 6 Å on each side of the interface, and the same atoms of each slab alone, for up to three pairs of endings. The values are those of the pair with the highest work of separation less the cost of its two cuts, which is the potential's less what the bare slabs gain in DFT. Band edges are those of the unstrained bulk crystals in HSE06, plus any spin–orbit shift from r²SCAN in VASP, lined up by the atoms' potentials in each slab's middle, and followed to the interface along any field there.", "check_against_measurements": {"summary": "The barriers were compared with published measurements on 249 pairs, whatever face was measured and with a pair's two barriers related by its measured gap, and were 0.45 eV off for electrons and 0.53 for holes (root mean square), with the largest misses on wide gaps. Their differences between two substrates under one metal beat predicting none, though for electrons only narrowly without the gaps of over 5 eV, but those between two metals on one substrate didn't: they were 0.44 eV off against 0.38, though 70% of those measured at 0.2 eV or more had the right sign. The works were compared with those of 62 pairs, mostly from liquid drops on ceramics or glass and then raised by 28% (the median by which the solid metals' calculated surface energies exceed their liquids' measured surface tensions), and were 0.76 J/m² too high on average, most of all on nitrides, SiC and diamond, and their differences were worse than predicting none (1.04 against 0.54 J/m²). The dipole is unchecked. Where two metals' barriers were calculated to differ by 0.65 eV or more, the measured difference was typically a third of that, so a ranking of metals is the calculation's, and may not hold in real contacts. The 25 electron barriers that were calculated at 0.6 eV or less, with 1.5 eV or more for holes, were 0.5 eV too low on average. About a fifth of the library was added after this comparison: most of its magnets, ordered alloys and semimetals, every crystal of over 24 atoms, and those with Pr, Nd or a noble gas. Eleven electron barriers with those metals, seven of them Cr's, were then 0.77 eV off, or 0.43 without Cr on BN, which was 2.2 eV too low. Three more were stopped unfinished.", "properties": {"electron barrier": {"bar": "missed, with an error in a change of substrate of 0.63 eV, against a bar of 0.40 and 1.31 for predicting no change", "least_change_taken_as_resolved": "0.65 eV"}, "hole barrier": {"bar": "missed, with an error in a change of substrate of 0.80 eV, against a bar of 0.40 and 1.71 for predicting no change", "least_change_taken_as_resolved": "0.8 eV"}}, "failed": {"a barrier's change between two metals on one substrate": "an error of 0.44 eV, against a bar of 0.40 and 0.38 for predicting no change", "work of separation": "an error in a change of 1.04 J/m², against a bar of 0.45 and 0.54 for predicting no change"}}, "known_limit": "Against measurements of liquid metals on crystals with a gap, this method's works of separation did worse than predicting no change. They are those of ideal, clean faces, and can be many times the measured ones, above all on diamond, SiC and nitrides. Our DFT code often warns that a k-mesh, which is shifted off Γ, lacks the crystal's symmetry. For 107 bulk crystals with that warning, the HSE06 gaps were within 0.1 eV of VASP's. Its effect on the slabs is untested.", "warnings": ["r²SCAN often makes a magnetic metal's moments too large, as it may FeNi's.", "Nothing tests how far the two crystals would react in time, or whether this interface could be grown. Other faces, endings or oxygen contents can give very different values."], "caution": "Some of these results are doubtful; see the notes after them.", "substrate": {"formula": "Cs2O", "space_group": "R-3m", "lattice_lengths_A": [4.155, 4.155, 19.272], "face": "(0001)", "cells_in_the_ending": 1, "outer_planes_before_relaxing": "Cs, O at 1.5 Å", "on_the_relaxed_bare_face": "each element's outermost atom lies at a depth of 0.0 Å for Cs and 1.5 Å for O", "hse06_gap_eV": 2.27, "r2scan_rvv10_gap_without_spin_orbit_coupling_eV": 1.58, "spin_orbit_coupling_included": true, "bare_ionisation_energy_eV": 2.23, "bare_electron_affinity_eV": -0.04}, "film": {"formula": "FeNi", "space_group": "P4/mmm", "lattice_lengths_A": [2.498, 2.498, 3.536], "face": "(101)", "cells_in_the_ending": 1, "outer_planes_before_relaxing": "FeNi, FeNi at 2.0 Å", "on_the_relaxed_bare_face": "each element's outermost atom lies at a depth of 0.0 Å for Fe and 0.2 Å for Ni", "note": "The lattice lengths are the unstrained crystal's, and the bare levels the strained film's.", "bare_work_function_eV": 5.07}, "fit": "3 cells of FeNi(101) on 2 of Cs₂O(0001), with [10-1] along [1-210], in 29.9 Å² and 54 atoms; the film is strained by −4.0% and −4.0% in the plane and +4.4% along its normal", "values": {"electron_barrier_eV": 1.66, "hole_barrier_eV": 0.61, "work_of_separation_J_per_m2": 0.67, "shortest_distance_across_A": 3.6, "interface_dipole_eV": 3.45}, "standard_errors": {"electron_barrier_eV": 0.2, "hole_barrier_eV": 0.2, "interface_dipole_eV": 0.2}, "definitions": {"electron_barrier_eV": "The substrate's conduction edge less the Fermi level.", "hole_barrier_eV": "The Fermi level less the substrate's valence edge.", "work_of_separation_J_per_m2": "The energy to part the interface into two relaxed slabs, with the film still strained.", "shortest_distance_across_A": "The shortest distance between an atom of the substrate and one of the film.", "interface_dipole_eV": "How far joining raises the film's levels against the substrate's, from where a common vacuum level puts them.", "standard_errors": "Rough allowances for tied endings, a field in a slab, charge in r²SCAN's bands or a semimetal's gap on the k-mesh. They aren't statistical, and leave out the method's own error."}, "search": ["the learned potential PET-MAD, with D3's dispersion, relaxed 32 placings, and has a work of separation of 0.71 J/m² for this one", "Cs₂O ends, before relaxing and in one cell of its face, in Cs, O at 1.5 Å", "FeNi ends, before relaxing and in one cell of its face, in FeNi, FeNi at 2.0 Å", "FeNi's (101) is (111) on the fcc-like axes that are often used for it", "the potential has no spin, and was given Cr in place of Fe", "in the search, magnetic FeNi kept its bulk's structure throughout"], "other_endings": [], "bonding": "shortest distance across 3.60 Å (Fe–Cs, the film's atom first); contacts within 1.17 times their covalent radii and 0.7 Å of both atoms' shortest: Fe–Cs 13.4 per nm² at 3.60–4.20 Å, Ni–Cs 13.4 per nm² at 3.68–4.27 Å", "magnetism": ["bulk FeNi is ferromagnetic, with 2.9 µB on Fe and 0.7 µB on Ni and 3.5 µB for each formula unit, which came lowest from 10 collinear starts in VASP's r²SCAN before it was relaxed, by 135 meV for each magnetic atom; longer and non-collinear orders weren't tried, and the real crystal's may differ", "in our DFT code's spheres, which differ from VASP's, its magnetic atoms nearest the interface have 3.0 µB on Fe and 0.8 µB on Ni, against 3.0 µB on Fe and 0.8 µB on Ni at the bare face; inside the slab they have 2.8 µB on Fe and 0.8 µB on Ni", "with spins started as in the bulk, the joined cell has 63.2 µB, and its parts 63.1"], "moments_of_the_structures_atoms_bohr_magnetons": [0.0, 0.0, -0.0, 0.0, 0.01, 0.0, 0.0, 0.17, -0.0, 0.0, 0.0, 0.0, 0.0, 0.01, 0.0, 0.0, 0.17, -0.0, 3.01, 0.78, 2.89, 0.8, 2.83, 0.75, 2.8, 0.75, 2.86, 0.79, 2.99, 0.77, 3.01, 0.78, 2.89, 0.8, 2.83, 0.75, 2.81, 0.75, 2.86, 0.79, 3.0, 0.77, 3.01, 0.78, 2.89, 0.8, 2.83, 0.75, 2.81, 0.75, 2.86, 0.79, 3.0, 0.76], "structure": {"cell_A": [[4.155, 0.0, 0.0], [0.0, 7.196, 0.0], [0.0, 0.0, 43.2]], "symbols": "Cs O Cs Cs O Cs Cs O Cs Cs O Cs Cs O Cs Cs O Cs Fe Ni Fe Ni Fe Ni Fe Ni Fe Ni Fe Ni Fe Ni Fe Ni Fe Ni Fe Ni Fe Ni Fe Ni Fe Ni Fe Ni Fe Ni Fe Ni Fe Ni Fe Ni", "substrate_atoms": 18, "positions_from_the_learned_potential_A": [[2.08, 3.6, 6.7], [4.15, 2.41, 8.26], [2.08, 1.2, 9.72], [4.15, 2.4, 13.04], [2.08, 1.2, 14.55], [0.0, 0.0, 16.07], [2.07, 1.22, 19.24], [4.15, 0.01, 20.59], [4.15, 2.43, 22.26], [0.01, 0.0, 6.7], [2.08, 6.01, 8.26], [0.01, 4.8, 9.72], [2.08, 6.0, 13.04], [4.15, 4.8, 14.55], [2.08, 3.6, 16.07], [4.13, 4.82, 19.23], [2.04, 3.63, 20.61], [2.01, 6.02, 22.28], [3.9, 5.81, 36.5], [1.82, 4.61, 36.5], [1.13, 5.81, 34.37], [3.21, 4.61, 34.37], [2.51, 5.81, 32.24], [0.43, 4.61, 32.24], [3.89, 5.81, 30.11], [1.82, 4.61, 30.11], [1.12, 5.81, 27.98], [3.2, 4.61, 27.98], [2.51, 5.81, 25.85], [0.43, 4.61, 25.85], [3.9, 1.01, 36.5], [1.82, 7.01, 36.5], [1.13, 1.01, 34.37], [3.21, 7.01, 34.37], [2.51, 1.01, 32.24], [0.43, 7.01, 32.24], [3.89, 1.01, 30.11], [1.82, 7.01, 30.11], [1.12, 1.01, 27.98], [3.2, 7.01, 27.98], [2.51, 1.01, 25.85], [0.43, 7.01, 25.85], [3.9, 3.41, 36.5], [1.82, 2.21, 36.5], [1.13, 3.41, 34.37], [3.21, 2.21, 34.37], [2.51, 3.41, 32.24], [0.43, 2.21, 32.24], [3.89, 3.41, 30.11], [1.82, 2.21, 30.11], [1.12, 3.41, 27.98], [3.2, 2.21, 27.98], [2.51, 3.41, 25.85], [0.43, 2.21, 25.85]], "relaxed_positions_A": [[2.08, 3.6, 6.7], [4.15, 2.41, 8.26], [2.08, 1.2, 9.72], [4.15, 2.4, 13.04], [2.08, 1.2, 14.55], [0.0, 0.0, 16.07], [2.08, 1.22, 19.27], [4.15, 0.01, 20.64], [4.15, 2.42, 22.32], [0.01, 0.0, 6.7], [2.08, 6.01, 8.26], [0.01, 4.8, 9.72], [2.08, 6.0, 13.04], [4.15, 4.8, 14.55], [2.08, 3.6, 16.07], [4.13, 4.82, 19.26], [2.05, 3.62, 20.66], [2.03, 6.01, 22.32], [3.89, 5.81, 36.42], [1.81, 4.61, 36.42], [1.11, 5.81, 34.29], [3.19, 4.61, 34.29], [2.5, 5.81, 32.16], [0.42, 4.61, 32.16], [3.84, 5.81, 30.08], [1.77, 4.61, 30.08], [1.07, 5.81, 28.02], [3.14, 4.61, 27.95], [2.58, 5.81, 25.87], [0.49, 4.61, 25.96], [3.89, 1.01, 36.42], [1.81, 7.01, 36.42], [1.11, 1.01, 34.29], [3.19, 7.01, 34.29], [2.5, 1.01, 32.16], [0.42, 7.01, 32.16], [3.84, 1.01, 30.08], [1.77, 7.01, 30.08], [1.07, 1.01, 28.02], [3.14, 7.01, 27.95], [2.57, 1.01, 25.86], [0.49, 7.01, 25.96], [3.89, 3.41, 36.42], [1.81, 2.21, 36.42], [1.11, 3.41, 34.29], [3.19, 2.21, 34.29], [2.5, 3.41, 32.16], [0.42, 2.21, 32.16], [3.84, 3.41, 30.08], [1.77, 2.21, 30.08], [1.07, 3.41, 28.02], [3.14, 2.21, 27.95], [2.57, 3.41, 25.85], [0.49, 2.21, 25.96]], "largest_force_eV_per_A": 0.051}, "notes_on_the_results": {"warnings": ["Alone, the slab of Cs₂O has states deep in its gap, as a face that isn't fully reconstructed does. Its bare levels, the dipole and the work may therefore be far from a real surface's, and so may the line-up where the crystals hardly bond.", "The Fermi level has reached r²SCAN's own valence band, whose carriers hold it back, so the barriers are less sure. The edges are read just behind the relaxed atoms."]}, "run_times": ["structure search with the learned potential PET-MAD and D3 (54 atoms): 105 s on 16 vCPUs (AMD EPYC).", "r²SCAN+rVV10 potentials and edges of a bulk crystal in our DFT code (3 atoms): 3 s on 16 vCPUs (AMD EPYC).", "HSE06 band edges of a bulk crystal in our DFT code (3 atoms): 13 s on 16 vCPUs (Intel Xeon).", "r²SCAN+rVV10 relaxation of a slab in our DFT code, 2 runs (36 to 54 atoms): 181 to 565 s each on 16 vCPUs (Intel Xeon).", "r²SCAN+rVV10 single point of a slab in our DFT code, 2 runs (36 to 54 atoms): 160 to 1,118 s each on 16 vCPUs (Intel Xeon).", "r²SCAN+rVV10 relaxation of a slab in our DFT code (18 atoms): 45 s on 16 vCPUs (Intel Xeon).", "r²SCAN+rVV10 single point of a slab in our DFT code (18 atoms): 57 s on 16 vCPUs (Intel Xeon)."]}